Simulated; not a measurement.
{"formula": "Ta2NiTe5", "space_group": "Cmcm", "property": "plasma frequency and Fermi velocity", "method": {"name": "r²SCAN+rVV10", "program": "The DFT code and BoltzTraP2 26.3.1", "known_error": "In our tests on 28 metals, its plasma frequencies missed the measured ones by 13% in the median and were mostly too high, most of all in the magnets Fe and FeSn, at 1.7 and 2.6 times the measured."}, "notes": ["BoltzTraP2 interpolated the bands from 11720 irreducible k-points. The sums over the Fermi surface are at 300 K, without spin–orbit coupling. The plasma frequency is Drude's, unscreened. All electrons are taken to have one mean free path λ, which isn't calculated. Correlations that make electrons heavier are left out."], "caution": "Some of these results are doubtful; see the notes after them.", "values": {"plasma_frequency_eV": 1.02, "rms_fermi_velocity_1e5_m_per_s": 2.29, "resistivity_times_mean_free_path_1e-16_ohm_m2": 127, "lowest_plasma_frequency_eV": 0.3, "highest_plasma_frequency_eV": 1.63, "resistivity_times_mean_free_path_along_best_axis_1e-16_ohm_m2": 54.2, "resistivity_times_mean_free_path_along_worst_axis_1e-16_ohm_m2": 759}, "structure": {"cell": {"a": 3.645, "b": 14.147, "c": 16.678}, "sites": [["Ni", "4c", 0, 0.2069, 0.25], ["Ta", "8f", 0, 0.2776, 0.6145], ["Te", "4c", 0, 0.8308, 0.25], ["Te", "8f", 0, 0.0815, 0.1436], ["Te", "8f", 0, 0.3531, 0.0465]], "relaxed_in": "r²SCAN+rVV10", "starting_structure": "a guess, made by putting other elements into another crystal's structure, and relaxing or resizing it with learned potentials"}, "ground_state": {"method": "r²SCAN+rVV10", "program": "dft", "energy_above_hull_meV_per_atom": 0, "magnetic_order": "none"}, "notes_on_the_results": {"notes": ["The plasma frequency is 1.63 eV along a, 0.60 along c and 0.30 along b, with a root mean square of 1.02. On their own k-mesh, these sums have 0.20 states per eV and atom at the Fermi level.", "The resistivity times λ is 54.2 × 10⁻¹⁶ Ω m² along a, 258 along c and 759 along b, with a harmonic mean of 127.", "In this method it has few carriers, whose number rests on a slight overlap of the bands, so these figures are only rough."]}, "run_times": {"this_property": ["r²SCAN+rVV10 single point with band energies, 29 runs (16 atoms, 225 k-points): from 20 s (bands at 54 k-points) to 2.0 min (bands at 976 k-points) on 16 vCPUs, summing to 36 min.", "BoltzTraP2, band interpolation and Boltzmann transport, 5 runs (16 atoms, 8 bands): from 3 s (54 irreducible k-points) to 19 s (1,617 irreducible k-points) on 4 vCPUs (AMD EPYC), summing to 35 s.", "BoltzTraP2, band interpolation and Boltzmann transport, 2 runs (16 atoms, 8 bands): 69 s (4,320 irreducible k-points) and 8.5 min (11,720 irreducible k-points) on 32 vCPUs (Intel Xeon).", "Together these used 15 vCPU-hours."]}}